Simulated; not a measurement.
{"series": "Ordered monolayers: R = 11-hydroxyundecyl; R–COOH → RCOO* + H*", "what_changes": "the face", "about": "These values are gathered from the members' own records, and the series may have further members that aren't given here. A pair of members is compared in the methods that have both. The methods disagree on it if two put it in opposite orders, each by more than any stated margin, and it's otherwise too close to tell if one is within that margin. Signs are counted likewise. A percentage is null where the mean size is within the margin. Agreement between methods doesn't show that they're right.", "quantities": [{"quantity": "the energy of the equation, per molecule, in eV", "methods_and_checks": ["Plane-wave PAW DFT in VASP 6.6.1, at 0 K with no vibrations. rev-vdW-DF2 relaxed the structures, and r²SCAN+rVV10, optB88-vdW and BEEF-vdW are single points on those. Each member's value is that of its density nearest to close packing, of up to three, leaving out any so crowded that a sparser layer is over 0.1 eV lower per molecule and lower even per area, and if possible any with an unbound molecule. Its note gives that density, which also moves its values. These calculations missed our marks against measured monolayers, as their changes of work function are off by 69 to 87%, mostly too negative, and their energies are unchecked. A second, harder search of 55 random layers found a packing over 0.1 eV lower for 3 of them, by up to 0.3 eV (16%). It moved their changes of work function, which depend strongly on the packing, by about 0.14 eV (12%) on average, and by up to 1.6 eV."], "members": [{"member": "bare AlN(10-10)", "note": "At 4.32 molecules per nm².", "rev-vdW-DF2": -4.99, "r²SCAN+rVV10": -5.24, "optB88-vdW": -5.51, "BEEF-vdW": -4.55}, {"member": "bare Cu₂O(111)", "note": "At 3.23 molecules per nm². Protons moved as it relaxed. In each cell the molecules have given none to the face, where by the equation they give 1. The values are of the relaxed structure. One of the face's Cu has moved by 1.3 Å under the layer, and the values include that change of the face.", "rev-vdW-DF2": -2.38, "r²SCAN+rVV10": -2.49, "optB88-vdW": -2.81, "BEEF-vdW": -2.02}, {"member": "bare GaN(10-10)", "note": "At 4.06 molecules per nm².", "rev-vdW-DF2": -3.98, "r²SCAN+rVV10": -4.27, "optB88-vdW": -4.5, "BEEF-vdW": -3.56}, {"member": "bare anatase TiO₂(101)", "note": "At 5.17 molecules per nm².", "rev-vdW-DF2": -2.19, "r²SCAN+rVV10": -2.36, "optB88-vdW": -2.73, "BEEF-vdW": -1.49}, {"member": "bare monoclinic HfO₂(-111)", "note": "At 4.58 molecules per nm².", "rev-vdW-DF2": -3.01, "r²SCAN+rVV10": -3.28, "optB88-vdW": -3.53, "BEEF-vdW": -2.26}, {"member": "bare monoclinic HfO₂(001)", "note": "At 3.79 molecules per nm². One of the face's O has moved by 0.8 Å under the layer, and the values include that change of the face.", "rev-vdW-DF2": -3.25, "r²SCAN+rVV10": -3.56, "optB88-vdW": -3.78, "BEEF-vdW": -2.43}, {"member": "bare monoclinic WO₃(001)", "note": "At 3.69 molecules per nm². Protons moved as it relaxed. In each cell the molecules have given none to the face, where by the equation they give 2. The values are of the relaxed structure.", "rev-vdW-DF2": -2.22, "r²SCAN+rVV10": -2.32, "optB88-vdW": -2.73, "BEEF-vdW": -1.68}, {"member": "bare monoclinic ZrO₂(-111)", "note": "At 4.51 molecules per nm².", "rev-vdW-DF2": -2.88, "r²SCAN+rVV10": -3.11, "optB88-vdW": -3.4, "BEEF-vdW": -2.17}, {"member": "bare rutile SnO₂(110)", "note": "At 3.11 molecules per nm².", "rev-vdW-DF2": -3.22, "r²SCAN+rVV10": -3.56, "optB88-vdW": -3.71, "BEEF-vdW": -2.72}, {"member": "bare rutile TiO₂(110)", "note": "At 3.49 molecules per nm².", "rev-vdW-DF2": -2.55, "r²SCAN+rVV10": -2.75, "optB88-vdW": -3.05, "BEEF-vdW": -1.98}, {"member": "bare wurtzite ZnO(10-10)", "note": "At 4.47 molecules per nm².", "rev-vdW-DF2": -2.9, "r²SCAN+rVV10": -3.08, "optB88-vdW": -3.41, "BEEF-vdW": -2.56}, {"member": "bare α-Al₂O₃(0001)", "note": "At 5.11 molecules per nm².", "rev-vdW-DF2": -3.07, "r²SCAN+rVV10": -3.22, "optB88-vdW": -3.61, "BEEF-vdW": -2.58}], "agreement": {"margin": 0.1, "all methods": {"on_each_member's_sign": {"agree": 12, "disagree": 0}, "on_each_pair's_order": {"agree": 53, "disagree": 3, "too_close_to_tell": 10}}, "r²SCAN+rVV10 against rev-vdW-DF2": {"on_each_member's_sign": {"agree": 12, "disagree": 0}, "on_each_pair's_order": {"agree": 62, "disagree": 0, "too_close_to_tell": 4}, "mean_difference": -0.217, "mean_absolute_difference_as_percent_of_the_mean_size": 7.1, "mean_absolute_difference_in_changes_between_members_as_percent_of_their_mean_size": 10.9}, "optB88-vdW against rev-vdW-DF2": {"on_each_member's_sign": {"agree": 12, "disagree": 0}, "on_each_pair's_order": {"agree": 59, "disagree": 0, "too_close_to_tell": 7}, "mean_difference": -0.511, "mean_absolute_difference_as_percent_of_the_mean_size": 16.7, "mean_absolute_difference_in_changes_between_members_as_percent_of_their_mean_size": 3.4}, "BEEF-vdW against rev-vdW-DF2": {"on_each_member's_sign": {"agree": 12, "disagree": 0}, "on_each_pair's_order": {"agree": 56, "disagree": 3, "too_close_to_tell": 7}, "mean_difference": 0.553, "mean_absolute_difference_as_percent_of_the_mean_size": 18.1, "mean_absolute_difference_in_changes_between_members_as_percent_of_their_mean_size": 21.8}}}, {"quantity": "the change of work function, in eV", "methods_and_checks": ["Plane-wave PAW DFT in VASP 6.6.1, at 0 K with no vibrations. rev-vdW-DF2 relaxed the structures, and r²SCAN+rVV10, optB88-vdW and BEEF-vdW are single points on those. Each member's value is that of its density nearest to close packing, of up to three, leaving out any so crowded that a sparser layer is over 0.1 eV lower per molecule and lower even per area, and if possible any with an unbound molecule. Its note gives that density, which also moves its values. These calculations missed our marks against measured monolayers, as their changes of work function are off by 69 to 87%, mostly too negative, and their energies are unchecked. A second, harder search of 55 random layers found a packing over 0.1 eV lower for 3 of them, by up to 0.3 eV (16%). It moved their changes of work function, which depend strongly on the packing, by about 0.14 eV (12%) on average, and by up to 1.6 eV."], "members": [{"member": "bare AlN(10-10)", "note": "At 4.32 molecules per nm².", "rev-vdW-DF2": -0.47, "r²SCAN+rVV10": -0.46, "optB88-vdW": -0.46, "BEEF-vdW": -0.34}, {"member": "bare Cu₂O(111)", "note": "At 3.23 molecules per nm². Protons moved as it relaxed. In each cell the molecules have given none to the face, where by the equation they give 1. The values are of the relaxed structure. One of the face's Cu has moved by 1.3 Å under the layer, and the values include that change of the face.", "rev-vdW-DF2": -1.02, "r²SCAN+rVV10": -1.06, "optB88-vdW": -1.02, "BEEF-vdW": -0.93}, {"member": "bare GaN(10-10)", "note": "At 4.06 molecules per nm².", "rev-vdW-DF2": -0.24, "r²SCAN+rVV10": -0.21, "optB88-vdW": -0.22, "BEEF-vdW": -0.1}, {"member": "bare anatase TiO₂(101)", "note": "At 5.17 molecules per nm².", "rev-vdW-DF2": -0.11, "r²SCAN+rVV10": -0.06, "optB88-vdW": -0.09, "BEEF-vdW": 0.0}, {"member": "bare monoclinic HfO₂(-111)", "note": "At 4.58 molecules per nm².", "rev-vdW-DF2": -0.52, "r²SCAN+rVV10": -0.5, "optB88-vdW": -0.5, "BEEF-vdW": -0.4}, {"member": "bare monoclinic HfO₂(001)", "note": "At 3.79 molecules per nm². One of the face's O has moved by 0.8 Å under the layer, and the values include that change of the face.", "rev-vdW-DF2": -2.14, "r²SCAN+rVV10": -2.2, "optB88-vdW": -2.15, "BEEF-vdW": -2.09}, {"member": "bare monoclinic WO₃(001)", "note": "At 3.69 molecules per nm². Protons moved as it relaxed. In each cell the molecules have given none to the face, where by the equation they give 2. The values are of the relaxed structure.", "rev-vdW-DF2": -1.72, "r²SCAN+rVV10": -1.77, "optB88-vdW": -1.72, "BEEF-vdW": -1.7}, {"member": "bare monoclinic ZrO₂(-111)", "note": "At 4.51 molecules per nm².", "rev-vdW-DF2": -1.27, "r²SCAN+rVV10": -1.25, "optB88-vdW": -1.26, "BEEF-vdW": -1.15}, {"member": "bare rutile SnO₂(110)", "note": "At 3.11 molecules per nm².", "rev-vdW-DF2": -2.51, "r²SCAN+rVV10": -2.57, "optB88-vdW": -2.51, "BEEF-vdW": -2.43}, {"member": "bare rutile TiO₂(110)", "note": "At 3.49 molecules per nm².", "rev-vdW-DF2": -1.02, "r²SCAN+rVV10": -1.03, "optB88-vdW": -1.01, "BEEF-vdW": -0.91}, {"member": "bare wurtzite ZnO(10-10)", "note": "At 4.47 molecules per nm².", "rev-vdW-DF2": -0.9, "r²SCAN+rVV10": -0.83, "optB88-vdW": -0.88, "BEEF-vdW": -0.73}, {"member": "bare α-Al₂O₃(0001)", "note": "At 5.11 molecules per nm².", "rev-vdW-DF2": 0.14, "r²SCAN+rVV10": 0.21, "optB88-vdW": 0.16, "BEEF-vdW": 0.27}], "agreement": {"margin": 0.3, "all methods": {"on_each_member's_sign": {"agree": 9, "disagree": 0, "too_close_to_tell": 3}, "on_each_pair's_order": {"agree": 56, "disagree": 0, "too_close_to_tell": 10}}, "r²SCAN+rVV10 against rev-vdW-DF2": {"on_each_member's_sign": {"agree": 9, "disagree": 0, "too_close_to_tell": 3}, "on_each_pair's_order": {"agree": 56, "disagree": 0, "too_close_to_tell": 10}, "mean_difference": 0.00417, "mean_absolute_difference_as_percent_of_the_mean_size": 4.1, "mean_absolute_difference_in_changes_between_members_as_percent_of_their_mean_size": 5.9}, "optB88-vdW against rev-vdW-DF2": {"on_each_member's_sign": {"agree": 9, "disagree": 0, "too_close_to_tell": 3}, "on_each_pair's_order": {"agree": 56, "disagree": 0, "too_close_to_tell": 10}, "mean_difference": 0.01, "mean_absolute_difference_as_percent_of_the_mean_size": 1.2, "mean_absolute_difference_in_changes_between_members_as_percent_of_their_mean_size": 1.2}, "BEEF-vdW against rev-vdW-DF2": {"on_each_member's_sign": {"agree": 9, "disagree": 0, "too_close_to_tell": 3}, "on_each_pair's_order": {"agree": 56, "disagree": 0, "too_close_to_tell": 10}, "mean_difference": 0.106, "mean_absolute_difference_as_percent_of_the_mean_size": 10.5, "mean_absolute_difference_in_changes_between_members_as_percent_of_their_mean_size": 4.8}}}]}